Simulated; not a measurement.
{"formula": "Ti3Fe3Ge2Si", "space_group": "P-62m", "property": "orbital make-up of the electronic states", "method": {"name": "r²SCAN, with Löwdin's projections of the states", "program": "our DFT code", "known_error": "In our tests on 61 crystals, our DFT code and VASP agreed within 0.05 eV on a centre and 1 point on a share nine times in ten, but another choice of orbitals often changes a share by 10 to 60% of itself, and typically moves a centre by 0.1 eV, or by 0.3 for an early metal's d and 0.7 for a metal's p."}, "notes": ["Our DFT code projects the states on free atoms' orbitals, made orthogonal by Löwdin's method, and our own script averages over energy, so counts and shares are approximate.", "A shell's centre is the mean energy of the middle 80% of its filled states, over all its element's atoms, and its marks are the means around their 10% and 90% points. Its count includes its share of the bonds, so a formally empty shell has one too.", "Energies are from the Fermi level, and states are counted down to −12 eV, or −17 for Ti 3d, Ge 4s, Ge 4p and Si 3p. A shell may have gaps between its marks, so its centre is a mean and needn't be a level. Weight in a distant band can pull a mark far out, and the centre too.", "Densities of states are of both spins, and are converged to about 5%, except beside narrow peaks and in dips. Those at the Fermi level are averaged over about 0.1 eV, so beside a steep edge they take in its tail.", "The rest of the states lies in shells that aren't named, such as most elements' outer s, or in no orbital, as between the atoms. Most metals' empty p shells aren't projected on, so their neighbours' counts and shares take in part of that weight.", "The remaining notes are on the crystal's structure and ground state.", "r²SCAN can give a metal moments that are too large, or that the real one lacks, and can choose the wrong order."], "caution": "The crystal's structure or ground state is in some doubt; see the notes after the results.", "values": {"filled_shells": {"Ti 3d": {"electrons_per_atom": 3.0, "centre_eV": -1.98, "lower_mark_eV": -5.4, "upper_mark_eV": -0.4}, "Fe 3d": {"electrons_per_atom": 6.9, "centre_eV": -2.29, "lower_mark_eV": -4.2, "upper_mark_eV": -0.7}, "Ge 4s": {"electrons_per_atom": 1.4, "centre_eV": -9.51, "lower_mark_eV": -10.7, "upper_mark_eV": -6.5}, "Ge 4p": {"electrons_per_atom": 3.2, "centre_eV": -3.47, "lower_mark_eV": -5.5, "upper_mark_eV": -1.5}, "Si 3p": {"electrons_per_atom": 3.2, "centre_eV": -3.92, "lower_mark_eV": -5.9, "upper_mark_eV": -1.5}}, "states_at_the_fermi_level_per_eV_per_atom": 0.5, "mean_states_per_eV_per_atom_in_ranges_from_the_fermi_level": {"−1.5 to 0 eV": 0.83, "−0.3 to 0 eV": 0.48, "0 to 0.3 eV": 0.47, "0 to 1.5 eV": 0.7}, "shares_at_the_fermi_level_percent": {"Ti 3d": 47, "Fe 3d": 37, "Ge 4p": 5, "Si 3p": 4, "the rest": 6}, "states_at_the_fermi_level_per_eV_per_atom_of_its_element": {"Ti 3d": 0.7, "Fe 3d": 0.56, "Ge 4s": 0.006, "Ge 4p": 0.12, "Si 3p": 0.17}}, "structure": {"cell": {"a": 6.494, "c": 3.376}, "sites": [["Ti", "3f", 0.4037, 0, 0], ["Fe", "3g", 0.751, 0, 0.5], ["Ge", "2d", "1/3", "2/3", 0.5], ["Si", "1a", 0, 0, 0]], "relaxed_in": "r²SCAN", "starting_structure": "a guess, made by putting other elements into another crystal's structure, and relaxing or resizing it with learned potentials"}, "ground_state": {"method": "r²SCAN", "program": "our DFT code", "energy_above_hull_meV_per_atom": 0, "magnetic_order": "antiferromagnetic"}, "notes_on_the_results": {"notes": ["Within 1.5 eV of the Fermi level the density of states, per eV and atom and averaged over about 0.1 eV, is highest (1.41) at the upper end of that range. Within 1.5 eV of the Fermi level it is lowest (0.43) at +0.25 eV.", "The remaining notes are on the crystal's structure and ground state.", "In its magnetic order, a distortion strains the crystal by up to 0.4% and shifts atoms by up to 0.01 Å, which is averaged out in the structure that is given."]}, "run_times": {"this_property": ["Our DFT code, r²SCAN single point with density of states (18 atoms, 264 k-points, 1,140-point k-mesh for the density of states, spin-polarised): 2.5 min on 16 vCPUs (AMD EPYC)."]}}